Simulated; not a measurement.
{"material": "P4₂/mnm GeO₂(101) on R-3c CaCO₃(0001)", "family": "junctions of semiconductors and insulators", "design": {"substrate": "CaCO3", "film": "GeO2", "fit": 1}, "method": "One abrupt interface between two stoichiometric slabs in vacuum, at 0 K, with the film strained to the substrate. Indices are on the axes of each space group's standard setting. Each crystal was relaxed beforehand in r²SCAN+rVV10 in VASP. The learned potential PET-MAD ranked its faces and endings, and with D3 chose the arrangement, and but for magnetic metals and some other magnets set the film's thinning and inner displacements and each slab's far face, which DFT holds as they are. r²SCAN+rVV10 in our DFT code (PAW, 480 eV, dipole correction) relaxed up to 6 Å on each side of the interface, and the same atoms of each slab alone, for up to three pairs of endings. The values are those of the pair with the highest work of separation less the cost of its two cuts, which is the potential's less what the bare slabs gain in DFT. Band edges are those of the unstrained bulk crystals in HSE06, plus any spin–orbit shift from r²SCAN in VASP, lined up by the atoms' potentials in each slab's middle, and followed to the interface along any field there.", "check_against_measurements": {"summary": "The valence offsets were compared with published measurements on 103 pairs, whatever face was measured, and the conduction offsets on 40, many of them derived from measured gaps. They were 0.91 and 0.93 eV off (root mean square). Half of the valence offsets were within 0.38 eV, but 19 missed by over 1 eV, and the worst by 3.9 eV. Sorted afterwards, those with a face that is said to be made neutral by a partly filled plane, or with a warning of a field, did no better than predicting no change, and those with a gap of over 6 eV were about 1.2 eV off. The work and the dipole are unchecked. About a fifth of the library was added after this comparison: most of its magnets, ordered alloys and semimetals, every crystal of over 24 atoms, and those with Pr, Nd or a noble gas.", "properties": {"valence offset": {"bar": "missed, with a mean error in a change of 0.92 eV, against a bar of 0.35 and 1.76 for predicting no change", "least_change_taken_as_resolved": "0.95 eV"}, "conduction offset": {"bar": "missed, with a mean error in a change of 0.70 eV, against a bar of 0.35 and 1.42 for predicting no change", "least_change_taken_as_resolved": "0.95 eV"}}}, "known_limit": "Our DFT code often warns that a k-mesh, which is shifted off Γ, lacks the crystal's symmetry. For 107 bulk crystals with that warning, the HSE06 gaps were within 0.1 eV of VASP's. Its effect on the slabs is untested.", "warnings": ["Nothing tests how far the two crystals would react in time, or whether this interface could be grown. Other faces, endings or oxygen contents can give very different values."], "caution": "Some of these results are doubtful; see the notes after them.", "substrate": {"formula": "CaCO3", "space_group": "R-3c", "lattice_lengths_A": [5.006, 5.006, 16.782], "face": "(0001)", "cells_in_the_ending": 2, "outer_planes_before_relaxing": "CO₃, Ca₂ at 1.4 Å, C₂O₆ at 2.8 Å", "on_the_relaxed_bare_face": "each element's outermost atom lies at a depth of 0.0 Å for O, 0.1 Å for C and 1.0 Å for Ca", "hse06_gap_eV": 7.13, "r2scan_rvv10_gap_without_spin_orbit_coupling_eV": 5.76, "spin_orbit_coupling_included": false, "bare_ionisation_energy_eV": 7.47, "bare_electron_affinity_eV": 0.34}, "film": {"formula": "GeO2", "space_group": "P4_2/mnm", "lattice_lengths_A": [4.4, 4.4, 2.875], "face": "(101)", "cells_in_the_ending": 1, "outer_planes_before_relaxing": "O₂, Ge₂ at 0.7 Å, O₂ at 1.5 Å, O₂ at 2.4 Å", "on_the_relaxed_bare_face": "each element's outermost atom lies at a depth of 0.0 Å for O and 0.8 Å for Ge", "note": "The lattice lengths are the unstrained crystal's, and the bare levels the strained film's.", "hse06_gap_eV": 3.75, "r2scan_rvv10_gap_without_spin_orbit_coupling_eV": 2.51, "spin_orbit_coupling_included": true, "bare_ionisation_energy_eV": 8.94, "bare_electron_affinity_eV": 5.19}, "fit": "2 cells of GeO₂(101) on 2 of CaCO₃(0001), with [10-1] along [11-20], in 43.4 Å² and 166 atoms; the film is strained by −1.5% and −4.7% in the plane and +2.1% along its normal", "values": {"valence_offset_eV": -0.45, "conduction_offset_eV": -3.84, "work_of_separation_J_per_m2": 1.45, "shortest_distance_across_A": 1.93, "interface_dipole_eV": 1.02, "alignment": "staggered (type II), with the lower conduction edge in GeO₂ and the higher valence edge in CaCO₃"}, "standard_errors": {}, "definitions": {"valence_offset_eV": "The film's valence edge less the substrate's.", "conduction_offset_eV": "The film's conduction edge less the substrate's.", "work_of_separation_J_per_m2": "The energy to part the interface into two relaxed slabs, with the film still strained.", "shortest_distance_across_A": "The shortest distance between an atom of the substrate and one of the film.", "interface_dipole_eV": "How far joining raises the film's levels against the substrate's, from where a common vacuum level puts them."}, "search": ["the learned potential PET-MAD, with D3's dispersion, relaxed 32 placings of 2 pairs of endings, and has a work of separation of 1.43 J/m² for this one", "CaCO₃(0001) is made neutral by a partly filled outer plane, and ends, before relaxing and in 2 cells of its face, in CO₃, Ca₂ at 1.4 Å, C₂O₆ at 2.8 Å", "GeO₂ ends, before relaxing and in one cell of its face, in O₂, Ge₂ at 0.7 Å, O₂ at 1.5 Å, O₂ at 2.4 Å"], "other_endings": ["in the same DFT with CaCO₃ ending in Ca, C₂O₆ at 1.4 Å, Ca₂ at 2.8 Å, which ranks 0.71 J/m² behind: valence offset −0.34 eV, conduction offset −3.73 eV, dipole +2.78 eV and work of separation 0.84 J/m², with a bare ionisation energy of 5.82 eV for CaCO₃ and Ge–O nearest across (its joined cell's furthest atom, of O, moved 1.64 Å; less sure, for a rearranged joined cell)"], "bonding": "shortest distance across 1.93 Å (Ge–O, the film's atom first); contacts within 1.17 times their covalent radii and 0.7 Å of both atoms' shortest: Ge–O 4.6 per nm² at 1.93–1.94 Å, O–Ca 6.9 per nm² at 2.37–2.41 Å", "structure": {"cell_A": [[-2.503, 4.336, 0.0], [-7.51, -4.336, 0.0], [0.0, 0.0, 51.84]], "symbols": "C O O O Ca Ca C O O O C O O O Ca Ca C O O O C O O O Ca Ca C O O O C O O O Ca Ca C O O O C O O O Ca Ca C O O O C O O O Ca Ca C O O O C O O O Ca Ca O O C O O O Ge Ge O O O O Ge Ge O O O O Ge Ge O O O O Ge Ge O O O O Ge Ge O O O O Ge Ge O O O O Ge Ge O O O O Ge Ge O O O O Ge Ge O O O O Ge Ge O O O O Ge Ge O O O O Ge Ge O O O O Ge Ge O O O O Ge Ge O O O O Ge Ge O O O O Ge Ge O O", "substrate_atoms": 70, "positions_from_the_learned_potential_A": [[-7.49, 1.23, 6.62], [-6.3, 1.67, 6.53], [-7.72, -0.04, 6.64], [-5.99, -2.31, 6.81], [-5.35, -0.2, 7.58], [-7.19, -4.1, 7.84], [-7.57, -1.45, 9.31], [-1.8, -0.31, 8.78], [-8.85, -1.48, 9.11], [-4.45, 1.79, 8.96], [-2.51, -1.39, 8.95], [-6.94, -0.34, 9.32], [-3.78, -1.27, 9.13], [-6.94, -2.56, 9.47], [-2.57, 1.36, 10.44], [-4.93, -2.81, 10.59], [-5.01, -0.0, 11.95], [-3.15, 3.22, 11.95], [-3.72, -0.0, 11.95], [-8.16, -3.22, 11.95], [-10.01, -0.0, 11.95], [-5.65, -1.12, 11.95], [-8.72, -0.0, 11.95], [-5.65, 1.12, 11.95], [-5.01, 2.89, 13.34], [-7.51, -1.45, 13.34], [-7.51, 1.45, 14.74], [-1.86, 2.56, 14.74], [-6.3, -2.89, 14.74], [-1.86, 0.33, 14.74], [-2.5, 1.45, 14.74], [-4.36, -1.77, 14.74], [-3.79, 1.45, 14.74], [-6.86, 0.33, 14.74], [-10.01, -0.0, 16.14], [-5.01, -0.0, 16.14], [-5.01, 2.89, 17.54], [-8.16, -2.56, 17.54], [-3.72, 2.89, 17.54], [-8.16, -0.33, 17.54], [-7.51, -1.45, 17.54], [-5.65, 1.77, 17.54], [-6.22, -1.45, 17.54], [-3.15, -0.33, 17.54], [-2.5, 1.45, 18.94], [-7.51, 1.45, 18.94], [-4.95, -0.04, 20.4], [-7.02, -3.17, 20.16], [-6.23, -0.03, 20.32], [-9.26, -1.05, 20.35], [-2.5, 4.32, 20.18], [-4.28, 1.06, 20.53], [-1.26, -0.21, 20.03], [-4.31, -1.15, 20.36], [-7.48, -1.46, 21.8], [-2.4, -1.36, 21.73], [-2.49, 1.09, 23.21], [-8.38, 0.83, 22.79], [-1.51, 1.04, 22.41], [-5.44, -1.34, 23.09], [-5.03, -2.56, 22.99], [-2.73, 0.03, 23.91], [-6.27, 1.53, 23.03], [-3.26, 2.12, 23.35], [-2.52, 4.3, 24.28], [-4.94, 0.46, 24.53], [-7.06, -0.33, 25.57], [-6.58, -2.54, 25.56], [-7.26, -1.52, 25.11], [-8.08, -1.68, 24.18], [-3.63, 1.1, 45.31], [-1.79, -0.73, 45.31], [-3.1, 2.62, 44.48], [-3.38, -0.43, 44.48], [-6.0, 2.12, 43.84], [-5.24, -0.33, 43.84], [-2.82, -0.18, 42.74], [-3.6, 2.27, 42.74], [-2.12, 1.39, 42.08], [-5.31, 2.44, 42.08], [-5.23, 0.77, 41.33], [-4.46, -1.68, 41.33], [-4.57, 2.83, 40.35], [-2.82, 0.95, 40.35], [-1.39, 0.05, 39.62], [-4.52, 1.14, 39.62], [-4.47, -0.55, 38.88], [-6.21, 1.34, 38.88], [-3.81, 1.53, 37.89], [-2.07, -0.36, 37.89], [-3.14, 3.09, 37.16], [-3.77, -0.16, 37.16], [-3.72, -1.84, 36.42], [-5.46, 0.04, 36.42], [-3.06, 0.23, 35.44], [-3.83, 2.68, 35.44], [-2.39, 1.79, 34.7], [-3.02, -1.46, 34.7], [-5.48, 1.2, 33.96], [-4.71, -1.25, 33.97], [-2.31, -1.07, 32.98], [-3.08, 1.38, 32.98], [-1.64, 0.5, 32.24], [-4.77, 1.58, 32.24], [-4.74, -0.1, 31.5], [-6.47, 1.77, 31.5], [-4.05, 1.96, 30.53], [-2.33, 0.06, 30.54], [-3.4, 3.53, 29.81], [-4.01, 0.28, 29.8], [-4.0, -1.45, 29.11], [-5.7, 0.47, 29.05], [-3.25, 0.61, 28.11], [-4.06, 3.03, 28.08], [-2.47, 2.2, 27.47], [-3.31, -1.2, 27.45], [-5.59, 1.63, 26.52], [-4.77, -0.74, 26.54], [-7.38, -1.07, 45.31], [-5.55, -2.9, 45.31], [-6.85, 0.45, 44.48], [-7.13, -2.6, 44.48], [-9.76, -0.05, 43.84], [-1.49, 1.84, 43.84], [-6.57, -2.34, 42.74], [-7.35, 0.1, 42.74], [-5.87, -0.78, 42.08], [-9.06, 0.27, 42.08], [-8.99, -1.4, 41.33], [-0.71, 0.49, 41.33], [-8.33, 0.66, 40.35], [-6.57, -1.22, 40.35], [-5.14, -2.11, 39.62], [-8.27, -1.03, 39.62], [-8.23, -2.71, 38.88], [-2.46, 3.51, 38.88], [-7.57, -0.64, 37.89], [-5.83, -2.53, 37.89], [-6.9, 0.92, 37.16], [-7.52, -2.33, 37.16], [-7.48, -4.01, 36.42], [-1.71, 2.21, 36.42], [-6.82, -1.94, 35.44], [-7.58, 0.51, 35.44], [-6.15, -0.37, 34.7], [-6.77, -3.62, 34.7], [-9.23, -0.97, 33.96], [-0.96, 0.92, 33.97], [-6.07, -3.24, 32.98], [-6.83, -0.79, 32.98], [-5.4, -1.67, 32.24], [-8.53, -0.58, 32.24], [-8.47, -2.27, 31.51], [-2.71, 3.96, 31.51], [-7.8, -0.23, 30.52], [-6.07, -2.12, 30.52], [-7.17, 1.31, 29.77], [-7.72, -1.91, 29.78], [-7.73, -3.6, 29.06], [-1.92, 2.66, 29.12], [-7.03, -1.55, 28.03], [-7.81, 0.89, 27.98], [-6.26, 0.03, 27.29], [-7.1, -3.3, 27.29], [-9.61, -0.62, 26.52], [-1.32, 1.23, 26.58]], "relaxed_positions_A": [[-7.49, 1.23, 6.62], [-6.3, 1.67, 6.53], [-7.72, -0.04, 6.64], [-5.99, -2.31, 6.81], [-5.35, -0.2, 7.58], [-7.19, -4.1, 7.84], [-7.57, -1.45, 9.31], [-1.8, -0.31, 8.78], [-8.85, -1.48, 9.11], [-4.45, 1.79, 8.96], [-2.51, -1.39, 8.95], [-6.94, -0.34, 9.32], [-3.78, -1.27, 9.13], [-6.94, -2.56, 9.47], [-2.57, 1.36, 10.44], [-4.93, -2.81, 10.59], [-5.01, 0.0, 11.95], [-3.15, 3.22, 11.95], [-3.72, 0.0, 11.95], [-8.16, -3.22, 11.95], [-10.01, 0.0, 11.95], [-5.65, -1.12, 11.95], [-8.72, 0.0, 11.95], [-5.65, 1.12, 11.95], [-5.01, 2.89, 13.34], [-7.51, -1.45, 13.34], [-7.51, 1.45, 14.74], [-1.86, 2.56, 14.74], [-6.3, -2.89, 14.74], [-1.86, 0.33, 14.74], [-2.5, 1.45, 14.74], [-4.36, -1.77, 14.74], [-3.79, 1.45, 14.74], [-6.86, 0.33, 14.74], [-10.01, 0.0, 16.14], [-5.01, 0.0, 16.14], [-5.01, 2.89, 17.54], [-8.16, -2.56, 17.54], [-3.72, 2.89, 17.54], [-8.16, -0.33, 17.54], [-7.51, -1.45, 17.54], [-5.65, 1.77, 17.54], [-6.22, -1.45, 17.54], [-3.15, -0.33, 17.54], [-2.5, 1.45, 18.94], [-7.51, 1.45, 18.94], [-4.95, -0.05, 20.43], [-7.02, -3.17, 20.16], [-6.22, -0.01, 20.34], [-9.26, -1.05, 20.35], [-2.51, 4.32, 20.18], [-4.26, 1.04, 20.57], [-1.27, -0.21, 20.03], [-4.32, -1.18, 20.38], [-7.47, -1.47, 21.77], [-2.4, -1.35, 21.72], [-2.48, 1.08, 23.23], [-8.39, 0.85, 22.79], [-1.51, 1.02, 22.41], [-5.45, -1.32, 23.09], [-5.03, -2.54, 22.99], [-2.72, 0.03, 23.94], [-6.28, 1.56, 23.03], [-3.26, 2.11, 23.36], [-2.52, 4.3, 24.25], [-4.94, 0.48, 24.51], [-7.07, -0.33, 25.57], [-6.6, -2.55, 25.56], [-7.27, -1.53, 25.1], [-8.09, -1.69, 24.17], [-3.64, 1.09, 45.31], [-1.81, -0.73, 45.31], [-3.11, 2.62, 44.47], [-3.39, -0.44, 44.47], [-6.02, 2.12, 43.84], [-5.26, -0.34, 43.84], [-2.83, -0.18, 42.74], [-3.61, 2.26, 42.74], [-2.13, 1.39, 42.07], [-5.32, 2.44, 42.07], [-5.25, 0.76, 41.33], [-4.47, -1.68, 41.33], [-4.59, 2.82, 40.35], [-2.83, 0.94, 40.35], [-1.4, 0.05, 39.61], [-4.53, 1.14, 39.61], [-4.48, -0.55, 38.88], [-6.22, 1.34, 38.88], [-3.83, 1.52, 37.89], [-2.09, -0.36, 37.89], [-3.15, 3.09, 37.16], [-3.78, -0.16, 37.15], [-3.74, -1.85, 36.42], [-5.47, 0.04, 36.42], [-3.08, 0.22, 35.43], [-3.84, 2.67, 35.43], [-2.41, 1.79, 34.7], [-3.03, -1.46, 34.7], [-5.49, 1.19, 33.96], [-4.73, -1.26, 33.96], [-2.33, -1.07, 32.97], [-3.09, 1.38, 32.97], [-1.66, 0.49, 32.24], [-4.78, 1.58, 32.24], [-4.74, -0.11, 31.5], [-6.48, 1.77, 31.5], [-4.07, 1.96, 30.53], [-2.35, 0.06, 30.54], [-3.42, 3.53, 29.8], [-4.02, 0.28, 29.79], [-4.0, -1.45, 29.11], [-5.71, 0.47, 29.04], [-3.26, 0.61, 28.11], [-4.07, 3.03, 28.08], [-2.49, 2.2, 27.46], [-3.31, -1.19, 27.44], [-5.59, 1.64, 26.52], [-4.78, -0.75, 26.54], [-7.39, -1.07, 45.31], [-5.56, -2.9, 45.31], [-6.86, 0.45, 44.47], [-7.15, -2.6, 44.47], [-9.77, -0.05, 43.84], [-1.5, 1.83, 43.84], [-6.59, -2.35, 42.74], [-7.37, 0.09, 42.74], [-5.88, -0.78, 42.07], [-9.07, 0.27, 42.07], [-9.0, -1.4, 41.33], [-0.72, 0.49, 41.33], [-8.34, 0.66, 40.35], [-6.59, -1.22, 40.35], [-5.16, -2.12, 39.61], [-8.28, -1.03, 39.61], [-8.24, -2.72, 38.88], [-2.47, 3.51, 38.88], [-7.58, -0.65, 37.89], [-5.84, -2.53, 37.89], [-6.91, 0.92, 37.16], [-7.53, -2.33, 37.15], [-7.49, -4.01, 36.42], [-1.72, 2.21, 36.42], [-6.83, -1.94, 35.43], [-7.59, 0.51, 35.43], [-6.16, -0.38, 34.7], [-6.78, -3.63, 34.7], [-9.24, -0.98, 33.96], [-0.97, 0.91, 33.96], [-6.08, -3.24, 32.97], [-6.84, -0.79, 32.97], [-5.41, -1.67, 32.24], [-8.54, -0.59, 32.24], [-8.48, -2.28, 31.5], [-2.72, 3.95, 31.51], [-7.81, -0.23, 30.52], [-6.09, -2.12, 30.52], [-7.18, 1.31, 29.76], [-7.73, -1.91, 29.77], [-7.73, -3.6, 29.05], [-1.93, 2.66, 29.11], [-7.04, -1.55, 28.03], [-7.82, 0.89, 27.97], [-6.27, 0.03, 27.28], [-7.11, -3.29, 27.28], [-9.62, -0.62, 26.52], [-1.34, 1.22, 26.58]], "largest_force_eV_per_A": 0.141}, "notes_on_the_results": {"warnings": ["CaCO₃'s bare levels, and so the dipole, are those of its partly filled plane, and may be far from a real surface's. So may the line-up, where the crystals hardly bond.", "The joined cell has rearranged, moving an atom of O in CaCO₃ by 1.9 Å, and another search could end elsewhere."]}, "run_times": ["structure search with the learned potential PET-MAD and D3 (166 atoms): 722 s on 16 vCPUs (AMD EPYC).", "r²SCAN+rVV10 potentials and edges of a bulk crystal in our DFT code, 2 runs (6 to 10 atoms): 4 to 12 s each on 16 vCPUs (AMD EPYC, Intel Xeon).", "HSE06 band edges of a bulk crystal in our DFT code, 2 runs (6 to 10 atoms): 5 to 6 s each on 16 vCPUs (AMD EPYC).", "r²SCAN+rVV10 relaxation of a slab in our DFT code, 7 runs (70 to 166 atoms): 56 to 1,790 s each on 16 vCPUs (AMD EPYC, Intel Xeon).", "r²SCAN+rVV10 single point of a slab in our DFT code, 5 runs (70 to 166 atoms): 30 to 202 s each on 16 vCPUs (AMD EPYC, Intel Xeon)."]}